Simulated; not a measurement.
{"material": "P-6m2 MoP(10-10) on F-43m BAs(110)", "family": "metals on semiconductors and insulators", "design": {"substrate": "BAs", "film": "MoP", "fit": 1}, "method": "One abrupt interface between two stoichiometric slabs in vacuum, at 0 K, with the film strained to the substrate. Indices are on the axes of each space group's standard setting. Each crystal was relaxed beforehand in r²SCAN+rVV10 in VASP. The learned potential PET-MAD ranked its faces and endings, and with D3 chose the arrangement, and but for magnetic metals and some other magnets set the film's thinning and inner displacements and each slab's far face, which DFT holds as they are. r²SCAN+rVV10 in our DFT code (PAW, 480 eV, dipole correction) relaxed up to 6 Å on each side of the interface, and the same atoms of each slab alone, for up to three pairs of endings. The values are those of the pair with the highest work of separation less the cost of its two cuts, which is the potential's less what the bare slabs gain in DFT. Band edges are those of the unstrained bulk crystals in HSE06, plus any spin–orbit shift from r²SCAN in VASP, lined up by the atoms' potentials in each slab's middle, and followed to the interface along any field there.", "check_against_measurements": {"summary": "The barriers were compared with published measurements on 249 pairs, whatever face was measured and with a pair's two barriers related by its measured gap, and were 0.45 eV off for electrons and 0.53 for holes (root mean square), with the largest misses on wide gaps. Their differences between two substrates under one metal beat predicting none, though for electrons only narrowly without the gaps of over 5 eV, but those between two metals on one substrate didn't: they were 0.44 eV off against 0.38, though 70% of those measured at 0.2 eV or more had the right sign. The works were compared with those of 62 pairs, mostly from liquid drops on ceramics or glass and then raised by 28% (the median by which the solid metals' calculated surface energies exceed their liquids' measured surface tensions), and were 0.76 J/m² too high on average, most of all on nitrides, SiC and diamond, and their differences were worse than predicting none (1.04 against 0.54 J/m²). The dipole is unchecked. Where two metals' barriers were calculated to differ by 0.65 eV or more, the measured difference was typically a third of that, so a ranking of metals is the calculation's, and may not hold in real contacts. The 25 electron barriers that were calculated at 0.6 eV or less, with 1.5 eV or more for holes, were 0.5 eV too low on average. About a fifth of the library was added after this comparison: most of its magnets, ordered alloys and semimetals, every crystal of over 24 atoms, and those with Pr, Nd or a noble gas. Eleven electron barriers with those metals, seven of them Cr's, were then 0.77 eV off, or 0.43 without Cr on BN, which was 2.2 eV too low. Three more were stopped unfinished.", "properties": {"electron barrier": {"bar": "missed, with an error in a change of substrate of 0.63 eV, against a bar of 0.40 and 1.31 for predicting no change", "least_change_taken_as_resolved": "0.65 eV"}, "hole barrier": {"bar": "missed, with an error in a change of substrate of 0.80 eV, against a bar of 0.40 and 1.71 for predicting no change", "least_change_taken_as_resolved": "0.8 eV"}}, "failed": {"a barrier's change between two metals on one substrate": "an error of 0.44 eV, against a bar of 0.40 and 0.38 for predicting no change", "work of separation": "an error in a change of 1.04 J/m², against a bar of 0.45 and 0.54 for predicting no change"}}, "known_limit": "Against measurements of liquid metals on crystals with a gap, this method's works of separation did worse than predicting no change. They are those of ideal, clean faces, and can be many times the measured ones, above all on diamond, SiC and nitrides. Our DFT code often warns that a k-mesh, which is shifted off Γ, lacks the crystal's symmetry. For 107 bulk crystals with that warning, the HSE06 gaps were within 0.1 eV of VASP's. Its effect on the slabs is untested.", "warnings": ["Nothing tests how far the two crystals would react in time, or whether this interface could be grown. Other faces, endings or oxygen contents can give very different values."], "substrate": {"formula": "BAs", "space_group": "F-43m", "lattice_lengths_A": [4.78, 4.78, 4.78], "face": "(110)", "cells_in_the_ending": 1, "outer_planes_before_relaxing": "BAs, BAs at 1.7 Å", "on_the_relaxed_bare_face": "each element's outermost atom lies at a depth of 0.0 Å for As and 0.5 Å for B", "hse06_gap_eV": 1.75, "r2scan_rvv10_gap_without_spin_orbit_coupling_eV": 1.34, "spin_orbit_coupling_included": true, "bare_ionisation_energy_eV": 5.45, "bare_electron_affinity_eV": 3.69}, "film": {"formula": "MoP", "space_group": "P-6m2", "lattice_lengths_A": [3.229, 3.229, 3.18], "face": "(10-10)", "cells_in_the_ending": 1, "outer_planes_before_relaxing": "P, Mo at 0.9 Å, P at 2.8 Å", "on_the_relaxed_bare_face": "each element's outermost atom lies at a depth of 0.0 Å for P and 1.0 Å for Mo", "note": "The lattice lengths are the unstrained crystal's, and the bare levels the strained film's.", "bare_work_function_eV": 5.44}, "fit": "3 cells of MoP(10-10) on 2 of BAs(110), with [1-210] along [1-10], in 32.3 Å² and 86 atoms; the film is strained by +4.7% and +0.2% in the plane and −1.1% along its normal", "values": {"electron_barrier_eV": 1.41, "hole_barrier_eV": 0.35, "work_of_separation_J_per_m2": 1.99, "shortest_distance_across_A": 1.92, "interface_dipole_eV": 0.34}, "standard_errors": {}, "definitions": {"electron_barrier_eV": "The substrate's conduction edge less the Fermi level.", "hole_barrier_eV": "The Fermi level less the substrate's valence edge.", "work_of_separation_J_per_m2": "The energy to part the interface into two relaxed slabs, with the film still strained.", "shortest_distance_across_A": "The shortest distance between an atom of the substrate and one of the film.", "interface_dipole_eV": "How far joining raises the film's levels against the substrate's, from where a common vacuum level puts them."}, "search": ["the learned potential PET-MAD, with D3's dispersion, relaxed 32 placings, and has a work of separation of 2.32 J/m² for this one", "BAs ends, before relaxing and in one cell of its face, in BAs, BAs at 1.7 Å", "MoP ends, before relaxing and in one cell of its face, in P, Mo at 0.9 Å, P at 2.8 Å"], "other_endings": [], "bonding": "shortest distance across 1.92 Å (P–B, the film's atom first); contacts within 1.17 times their covalent radii and 0.7 Å of both atoms' shortest: P–B 6.2 per nm² at 1.92–1.96 Å, Mo–As 6.2 per nm² at 2.75–2.77 Å", "structure": {"cell_A": [[3.38, 0.0, 0.0], [0.0, 9.561, 0.0], [0.0, 0.0, 50.4]], "symbols": "B As B As B As B As B As B As B As B As B As B As B As B As B As B As B As B As B As B As B As B As B As B As B As B As B As B As B As B As Mo P Mo P Mo P Mo P Mo P Mo P Mo P Mo P Mo P Mo P Mo P Mo P Mo P Mo P Mo P", "substrate_atoms": 56, "positions_from_the_learned_potential_A": [[1.69, 2.12, 7.92], [3.38, 1.12, 7.4], [3.38, 4.78, 9.22], [1.69, 3.61, 9.24], [1.69, 2.38, 10.94], [0.0, 1.19, 10.92], [0.0, 0.0, 12.62], [1.69, 3.59, 12.62], [1.69, 2.39, 14.31], [0.0, 1.2, 14.31], [0.0, 0.0, 16.0], [1.69, 3.59, 16.0], [1.69, 2.39, 17.69], [0.0, 1.2, 17.69], [0.0, 4.78, 19.38], [1.69, 3.59, 19.38], [1.69, 2.39, 21.07], [0.0, 1.2, 21.07], [0.0, 0.0, 22.76], [1.69, 3.59, 22.76], [1.69, 2.39, 24.45], [0.0, 1.2, 24.45], [0.0, 9.49, 26.09], [1.69, 3.65, 26.1], [1.69, 2.32, 27.64], [3.38, 1.22, 27.64], [3.38, 0.23, 29.36], [1.69, 3.33, 29.38], [1.69, 6.9, 7.92], [3.38, 5.9, 7.4], [3.38, 9.56, 9.22], [1.69, 8.39, 9.24], [1.69, 7.16, 10.94], [0.0, 5.97, 10.92], [0.0, 4.78, 12.62], [1.69, 8.37, 12.62], [1.69, 7.17, 14.31], [0.0, 5.98, 14.31], [0.0, 4.78, 16.0], [1.69, 8.37, 16.0], [1.69, 7.17, 17.69], [0.0, 5.98, 17.69], [0.0, 9.56, 19.38], [1.69, 8.37, 19.38], [1.69, 7.17, 21.07], [0.0, 5.98, 21.07], [0.0, 4.78, 22.76], [1.69, 8.37, 22.76], [1.69, 7.17, 24.45], [0.0, 5.98, 24.45], [3.38, 4.84, 26.17], [1.69, 8.32, 26.16], [1.69, 7.16, 27.95], [3.38, 5.97, 27.96], [3.38, 4.5, 29.4], [1.69, 8.6, 29.5], [1.68, 9.0, 43.0], [3.37, 1.03, 42.39], [3.38, 8.99, 40.47], [1.69, 1.02, 39.58], [1.69, 8.99, 37.71], [3.38, 1.02, 36.81], [3.37, 9.02, 34.95], [1.68, 1.05, 33.97], [1.68, 8.92, 32.21], [3.37, 1.0, 31.16], [1.68, 2.62, 43.0], [3.37, 4.21, 42.39], [3.38, 2.62, 40.47], [1.69, 4.21, 39.58], [1.69, 2.62, 37.71], [3.38, 4.21, 36.81], [3.38, 2.6, 34.92], [1.68, 4.15, 34.08], [1.68, 2.66, 32.03], [3.37, 4.46, 31.32], [1.68, 5.81, 43.0], [3.37, 7.4, 42.39], [3.38, 5.81, 40.47], [1.69, 7.4, 39.58], [1.69, 5.81, 37.71], [3.38, 7.4, 36.81], [3.37, 5.79, 35.0], [1.68, 7.43, 34.15], [1.68, 5.84, 32.41], [3.37, 7.28, 31.38]], "relaxed_positions_A": [[1.69, 2.12, 7.92], [3.38, 1.12, 7.4], [3.38, 4.78, 9.22], [1.69, 3.61, 9.24], [1.69, 2.38, 10.94], [0.0, 1.19, 10.92], [0.0, 0.0, 12.62], [1.69, 3.59, 12.62], [1.69, 2.39, 14.31], [0.0, 1.2, 14.31], [0.0, 0.0, 16.0], [1.69, 3.59, 16.0], [1.69, 2.39, 17.69], [0.0, 1.2, 17.69], [0.0, 4.78, 19.38], [1.69, 3.59, 19.38], [1.69, 2.39, 21.07], [0.0, 1.2, 21.07], [0.0, 0.0, 22.76], [1.69, 3.59, 22.76], [1.69, 2.39, 24.45], [0.0, 1.2, 24.45], [-0.0, 9.49, 26.09], [1.69, 3.65, 26.11], [1.69, 2.33, 27.65], [3.38, 1.21, 27.64], [3.38, 0.24, 29.39], [1.69, 3.33, 29.4], [1.69, 6.9, 7.92], [3.38, 5.9, 7.4], [3.38, 9.56, 9.22], [1.69, 8.39, 9.24], [1.69, 7.16, 10.94], [0.0, 5.97, 10.92], [0.0, 4.78, 12.62], [1.69, 8.37, 12.62], [1.69, 7.17, 14.31], [0.0, 5.98, 14.31], [0.0, 4.78, 16.0], [1.69, 8.37, 16.0], [1.69, 7.17, 17.69], [0.0, 5.98, 17.69], [0.0, 9.56, 19.38], [1.69, 8.37, 19.38], [1.69, 7.17, 21.07], [0.0, 5.98, 21.07], [0.0, 4.78, 22.76], [1.69, 8.37, 22.76], [1.69, 7.17, 24.45], [0.0, 5.98, 24.45], [3.38, 4.84, 26.17], [1.69, 8.31, 26.16], [1.69, 7.18, 27.96], [3.38, 5.97, 27.97], [3.38, 4.5, 29.43], [1.69, 8.63, 29.51], [1.68, 9.01, 43.05], [3.37, 1.04, 42.43], [3.38, 9.01, 40.52], [1.69, 1.04, 39.62], [1.69, 9.01, 37.75], [3.38, 1.04, 36.85], [3.38, 9.03, 34.99], [1.69, 1.05, 33.99], [1.69, 8.93, 32.24], [3.38, 1.02, 31.19], [1.68, 2.64, 43.05], [3.37, 4.23, 42.43], [3.38, 2.64, 40.52], [1.69, 4.23, 39.62], [1.69, 2.63, 37.75], [3.38, 4.23, 36.85], [3.38, 2.61, 34.96], [1.69, 4.17, 34.12], [1.69, 2.67, 32.09], [3.38, 4.52, 31.36], [1.68, 5.82, 43.05], [3.37, 7.42, 42.43], [3.38, 5.82, 40.52], [1.69, 7.41, 39.62], [1.69, 5.82, 37.75], [3.38, 7.41, 36.85], [3.38, 5.81, 35.03], [1.69, 7.46, 34.21], [1.69, 5.86, 32.46], [3.38, 7.25, 31.39]], "largest_force_eV_per_A": 0.028}, "run_times": ["structure search with the learned potential PET-MAD and D3 (86 atoms): 168 s on 16 vCPUs (AMD EPYC).", "r²SCAN+rVV10 potentials and edges of a bulk crystal in our DFT code (2 atoms): 4 s on 16 vCPUs (AMD EPYC).", "HSE06 band edges of a bulk crystal in our DFT code (2 atoms): 8 s on 16 vCPUs (Intel Xeon).", "r²SCAN+rVV10 relaxation of a slab in our DFT code, 3 runs (30 to 86 atoms): 62 to 201 s each on 16 vCPUs (AMD EPYC, Intel Xeon).", "r²SCAN+rVV10 single point of a slab in our DFT code, 3 runs (30 to 86 atoms): 26 to 243 s each on 16 vCPUs (AMD EPYC, Intel Xeon)."]}